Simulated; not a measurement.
{"series": "Pairs of Ge on a site of Si with a defect on a site of C in 4H-SiC, at the charge +2", "what_changes": "the partner", "about": "These values are gathered from the members' own records, and the series may have further members that aren't given here. A pair of members is compared in the methods that have both. The methods disagree on it if two put it in opposite orders, each by more than any stated margin, and it's otherwise too close to tell if one is within that margin. Signs are counted likewise. A percentage is null where the mean size is within the margin. Agreement between methods doesn't show that they're right.", "quantities": [{"quantity": "the relaxation volume with the Fermi level tied to the conduction band's edge, in Å³", "methods_and_checks": ["Plane-wave PAW DFT, from supercells' stresses, with each method on its own lattice. Against measurements, and as a share of their mean size, HSE06 missed the volumes of 12 dopants in Si, Ge, GaAs and diamond by 20% on average, the pressure shifts of 16 levels in Si, Ge, GaAs and InP by 19%, and the traceless dipoles of 6 defects in Si and diamond by 26%, with every clear sign right. Most of those levels' shifts are largely the band's own. No other host was checked, and so no oxide or nitride."], "members": [{"member": "O on a site of C", "HSE06": 2.3, "DD-r²SCAN": 2.4, "r²SCAN": 2.6}, {"member": "a vacancy of C", "HSE06": 2.6, "DD-r²SCAN": 2.9, "r²SCAN": 2.9}], "agreement": {"margin": 0.7, "all methods": {"on_each_member's_sign": {"agree": 2, "disagree": 0}, "on_each_pair's_order": {"agree": 0, "disagree": 0, "too_close_to_tell": 1}}, "DD-r²SCAN against HSE06": {"on_each_member's_sign": {"agree": 2, "disagree": 0}, "on_each_pair's_order": {"agree": 0, "disagree": 0, "too_close_to_tell": 1}, "mean_difference": 0.2, "mean_absolute_difference_as_percent_of_the_mean_size": 8.2, "mean_absolute_difference_in_changes_between_members_as_percent_of_their_mean_size": null}, "r²SCAN against HSE06": {"on_each_member's_sign": {"agree": 2, "disagree": 0}, "on_each_pair's_order": {"agree": 0, "disagree": 0, "too_close_to_tell": 1}, "mean_difference": 0.3, "mean_absolute_difference_as_percent_of_the_mean_size": 12.2, "mean_absolute_difference_in_changes_between_members_as_percent_of_their_mean_size": null}}}]}